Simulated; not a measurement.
{"material": "amorphous Ge₂₇Sb₁₁As₉Se₅₃", "family": "chalcogenide glasses", "design": {"Ge": 27, "As": 9, "Sb": 11, "Si": 0, "Ga": 0, "chalcogens": {"Se": 100}}, "nominal_atomic_percent": {"Ge": 27, "Sb": 11, "As": 9, "Se": 53.0}, "method": "One small cell of this glass, which a learned potential quenched from the melt. r²SCAN-D3 in the DFT code relaxed the atoms without spin, in a cell whose volume the potential had set, and HSE06 was run on the result. A gap lies between a cell's highest filled and lowest empty levels at Γ. The gap without tail states leaves about four orbitals per hundred atoms out of each band. The formation energy is from the elements' crystals, with no correction. The quench is many orders of magnitude faster than any real melt's, and the glass has no hydrogen or pores, so a deposited film may be denser or lighter. This composition may crystallise or unmix when it is really melted. In tests r²SCAN-D3 lowered the potential's resting cells by 20 to 75 meV/atom, so the potential's structures are approximate.", "check_against_measurements": "None of these values has been checked against measurements.", "atoms_in_the_cell": {"As": 8, "Ge": 21, "Sb": 8, "Se": 42}, "shows_crystalline_order": false, "formation_energy_ev_per_atom": -0.134, "r2scan_gap_ev": 0.638, "r2scan_gap_without_tail_states_ev": 1.529, "hse06_gap_ev": 0.968, "hse06_gap_without_tail_states_ev": 1.955, "relaxation": {"converged": true, "steps": 18, "energy_change_ev": -3.005, "largest_force_left_ev_per_angstrom": 0.046}, "structure_from_the_learned_potential": {"cubic_cell_side_angstrom": 13.216, "positions_angstrom": {"As": [[6.268, 3.943, 1.851], [4.61, 10.364, 9.964], [5.7, 9.374, 7.908], [8.271, 5.471, 1.629], [11.027, 6.671, 11.129], [11.835, 4.328, 10.736], [6.174, 12.892, 5.196], [1.293, 12.829, 12.096]], "Ge": [[11.945, 10.017, 6.514], [7.539, 1.58, 4.382], [4.884, 5.859, 5.978], [10.584, 1.578, 3.76], [12.477, 12.14, 9.26], [2.293, 7.402, 7.52], [7.361, 10.402, 13.194], [6.592, 7.461, 1.818], [0.994, 9.509, 11.134], [7.339, 10.397, 3.564], [3.148, 4.303, 0.224], [4.063, 9.249, 4.239], [8.777, 12.035, 10.456], [3.135, 4.029, 6.537], [5.335, 0.074, 10.662], [0.265, 10.421, 1.633], [8.888, 5.382, 8.824], [7.72, 2.495, 9.956], [0.413, 6.945, 0.377], [1.544, 0.808, 1.003], [0.209, 12.69, 4.569]], "Sb": [[3.893, 4.231, 10.815], [2.953, 0.687, 8.979], [11.887, 12.635, 12.863], [11.354, 4.114, 2.839], [5.241, 8.243, 11.518], [10.852, 6.894, 6.286], [1.663, 3.035, 4.453], [9.642, 3.224, 11.822]], "Se": [[0.873, 4.665, 0.845], [7.259, 0.284, 8.963], [6.508, 8.202, 4.256], [5.184, 9.563, 0.624], [11.951, 10.209, 10.916], [11.285, 12.423, 3.678], [4.586, 5.722, 1.794], [8.641, 1.26, 2.32], [12.974, 4.806, 4.717], [2.013, 2.463, 10.624], [0.859, 10.804, 5.849], [10.683, 11.664, 7.637], [8.668, 5.734, 11.259], [9.236, 5.353, 3.8], [1.657, 5.057, 8.082], [8.886, 10.047, 1.785], [1.859, 12.369, 2.801], [5.615, 11.951, 3.029], [2.077, 10.67, 12.968], [0.403, 1.356, 5.993], [4.112, 10.366, 6.462], [1.228, 8.217, 2.219], [5.973, 3.391, 4.188], [10.704, 9.019, 4.757], [12.453, 8.158, 7.94], [8.725, 7.446, 7.71], [9.395, 1.943, 5.818], [2.904, 7.06, 5.038], [8.116, 11.486, 5.52], [10.853, 0.507, 10.68], [12.554, 1.712, 0.892], [7.117, 3.993, 8.192], [1.351, 7.186, 11.394], [4.394, 2.177, 7.452], [3.5, 2.11, 1.21], [10.988, 4.241, 8.486], [5.796, 2.501, 11.505], [11.226, 6.997, 0.28], [2.275, 10.201, 9.236], [7.748, 8.986, 11.334], [7.386, 12.705, 12.521], [4.812, 7.102, 8.267]]}}, "structure_relaxed_by_dft": {"cubic_cell_side_angstrom": 13.216, "positions_angstrom": {"As": [[6.506, 3.438, 2.114], [4.459, 10.534, 9.798], [5.619, 9.291, 7.907], [8.356, 5.13, 1.825], [11.201, 6.467, 11.265], [11.637, 3.995, 10.962], [6.25, 12.603, 5.433], [1.04, 0.028, 12.132]], "Ge": [[11.915, 9.919, 6.302], [7.593, 1.345, 4.737], [5.07, 5.795, 6.096], [10.574, 1.651, 3.928], [12.537, 12.169, 9.099], [2.253, 7.451, 7.239], [7.39, 10.739, 13.086], [6.657, 7.084, 1.462], [0.899, 9.646, 10.948], [7.279, 10.266, 3.399], [3.35, 4.163, 0.364], [3.972, 8.983, 4.084], [8.777, 12.106, 10.216], [3.251, 4.076, 6.702], [5.069, 0.028, 10.875], [0.367, 10.508, 1.481], [8.835, 5.509, 8.989], [7.599, 2.461, 10.142], [0.618, 6.988, 0.35], [1.204, 1.204, 1.262], [0.429, 12.58, 4.397]], "Sb": [[4.036, 4.36, 10.953], [2.785, 0.874, 9.336], [11.587, 12.836, 12.593], [11.56, 4.058, 3.161], [5.018, 8.709, 11.705], [10.683, 6.796, 6.287], [1.772, 3.082, 4.566], [9.404, 3.254, 12.244]], "Se": [[1.069, 4.707, 0.874], [6.96, 0.337, 9.053], [6.436, 8.038, 3.835], [5.097, 10.449, 0.435], [11.871, 10.2, 10.69], [11.477, 12.678, 3.474], [4.796, 5.275, 2.047], [8.615, 1.2, 2.581], [12.934, 4.51, 5.299], [1.973, 2.86, 10.818], [0.803, 10.437, 5.349], [10.873, 11.739, 7.31], [8.741, 6.085, 11.335], [9.314, 5.111, 4.022], [1.64, 5.16, 8.068], [8.808, 9.884, 1.599], [1.95, 12.26, 2.547], [5.665, 12.0, 3.153], [1.864, 11.005, 12.703], [1.171, 0.955, 5.95], [4.157, 10.199, 6.262], [1.677, 8.4, 1.893], [6.085, 3.21, 4.458], [10.539, 8.833, 4.677], [12.474, 8.075, 7.69], [8.562, 7.453, 7.695], [9.504, 1.801, 6.075], [3.07, 6.77, 4.859], [8.149, 11.063, 5.433], [10.825, 0.521, 10.205], [11.36, 2.0, 0.412], [7.072, 4.067, 8.429], [1.336, 7.312, 11.292], [4.36, 2.258, 7.79], [3.604, 1.919, 1.092], [10.968, 4.455, 8.676], [5.754, 2.539, 11.754], [11.447, 7.043, 0.407], [2.152, 10.275, 9.045], [7.494, 9.379, 11.119], [8.126, 12.899, 12.519], [4.678, 7.114, 8.368]]}}, "run_times": ["a learned potential's quench at 0.5 K/ps in LAMMPS, 4 melts to a run, 4 runs (400 atoms): 6,026 to 7,095 s each on 4 vCPUs (AMD EPYC).", "a learned potential's quench of 6 small cells in LAMMPS (81 atoms): 502 s on 4 vCPUs (AMD EPYC).", "r²SCAN-D3 relaxation, 6 runs (79 to 81 atoms): 149 to 314 s each on 16 vCPUs (AMD EPYC).", "r²SCAN-D3 single point, 6 runs (79 to 81 atoms): 11 to 24 s each on 16 vCPUs (AMD EPYC, Intel Xeon).", "HSE06 single point, 6 runs (79 to 81 atoms): 29 to 52 s each on 16 vCPUs (AMD EPYC, Intel Xeon)."]}